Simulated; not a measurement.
{"subject": "Diffusion of S in place of Si, with one Si vacancy, along the Σ5 (310)[001] symmetric tilt boundary of NiSi2 (fluorite)", "series": ["Vacancies, alone or with a guest, diffusing along the Σ5 (310)[001] symmetric tilt boundary of NiSi2 (fluorite), in which the moving element changes", "Diffusion of S in place of Si, with one Si vacancy, along grain boundaries of NiSi2 (fluorite), in which the boundary changes"], "method": "Plane-wave PAW r²SCAN, at a cutoff of 480 eV, with no spin–orbit coupling, zero-point energy, tunnelling or entropy. The periodic cell has 168 sites and one defect, 10.1 Å from its images. Its size is fixed, as are the atoms at its second boundary, 12.3 Å away. The perfect crystal's cell has 96 sites, and meshes that are about as dense. A learned potential proposed the defect's forms and the hops between them, some of several atoms at once, within about 4.5 Å of the boundary. An optimiser of ours then relaxed on r²SCAN's forces the forms that might be lowest, and the forms and saddles of the lowest routes, aiming at 0.03 eV/Å, on 4 k-points and with a Gaussian smearing of 0.25 eV. Those runs had no spin. It passed by those of the host's hops that the potential, corrected by the case's DFT results, put about 0.3 eV or more under their route's top. For some lesser hop it found only a path that stays under the route's top, and no saddle. Hops in which atoms pass from site to site in a ring round the cell, or that take an antisite about half its width from the rest of the defect, were left out. Each relaxed hop was traced from end to end, in steps that move no atom by more than about 1 Å, so a short one may have no points but its ends and its top. No frequencies were calculated. Each energy is a single point on 28 k-points, with a search for lower electronic states, extrapolated from a smearing of 0.15 eV. There the program solves a few k-points and interpolates to the rest, and the search's trials take a coarser mesh. The other methods are such single points on r²SCAN's deciding structures, on 28 k-points, scaled to their own volume of NiSi2: PBEsol (360 eV, lengths × 1.0007) and RPBE (360 eV, lengths × 1.0174). Lengths, charges and moments are r²SCAN's. A route is a chain of hops that carries S on without end, at least partly along the named direction, and its migration barrier is its highest point over that defect's lowest form. A guest and its vacancy or extra atom travel together, within about half the cell's width, so routes on which they part are left out. Of the host's atoms only Si was sent from site to site, so forms and routes with antisites weren't sought, though any that turned up count. They could raise or lower the barrier. Each migration barrier counts from the lowest state in its own cell, so where the boundary binds the mover it can have a higher one than the crystal and still carry more.", "known_errors": "In random cases without a gap, a second search, twice as hard and on another potential, changed the easiest direction's value by 0.03 eV on average (2% of the mean value), and by over 0.1 eV in 4 of 32, and the other direction's by 0.02 eV on average (1% of the mean value), and by over 0.1 eV in 3 of 32. In tests, mostly of metals' grain boundaries, a new search in a cell of about twice the area changed the easiest direction's value by 0.15 eV on average (8% of the mean value), and by over 0.1 eV in 7 of 12, and the other direction's by 0.13 eV on average (6% of the mean value), and by over 0.1 eV in 3 of 11. One ordered boundary or interface at 0 K isn't a real one, which is more disordered and has many routes. ", "lab_check": "Too few measurements could be compared to pass or fail our migration barriers in conducting compounds. The mean error of r²SCAN was 1.56 eV for 3 loosely measured activation energies of guests in films of TiN (205% of their size, with all of ours too high). Such measurements disagree widely, and a film may have open gaps between its grains.", "clean_boundary": {"method": "r²SCAN", "crystal": "fluorite", "sigma": 5, "disorientation_deg": 36.87, "energy_J_m2": 0.841, "excess_volume_A": 0.36, "roomiest_hole_radius_A": 2.58, "roomiest_hole_radius_in_the_bulk_A": 2.33, "repeat_in_coincidence_cells": 1, "found_by": "A search of 4,698 trials on interatomic potentials, ranked by the learned PET-MAD, varied the grains' slide, the boundary's number of atoms and its repeat, at the crystal's composition. r²SCAN relaxed the lowest candidates, and this is the lowest of those that ended soundly, or the simplest that ties with it."}, "doubts": ["At the boundary a lone Si vacancy's lowest form has antisites in r²SCAN. Those weren't sought systematically beside the guest, so the pair may be only metastable, and its values don't compare with that vacancy's."], "in_the_perfect_crystal": [{"defect": "S in place of Si, with one Si vacancy", "searched": {"PET-MAD": {"starts": 109, "forms": 13, "paths": 83}, "r²SCAN": {"forms": 2, "paths": 2, "further_tops_looked_at": 6}}, "forms": [{"form": "A", "S": {"neighbours_A": {"Ni": [2.29, 2.29, 2.46, 2.47]}, "next_atom_beyond_those_A": 2.76, "Voronoi_volume_A3": 16.4, "from_the_nearest_Si_site_A": 0.22, "Bader_charge_e": -0.58}, "emptiest_Si_site_before_it_was_emptied": {"neighbours_A": {"Ni": [2.33, 2.33, 2.33, 2.33], "Si": [2.69, 2.69, 2.69, 2.69, 2.69, 2.69]}, "next_atom_beyond_those_A": 3.81, "Voronoi_volume_A3": 14.0}, "nearest_atom_to_that_site_now_A": 2.41, "S_to_that_A": 2.47, "over_the_lowest_form_eV": {"r²SCAN": 0.0}}, {"form": "B", "S": {"neighbours_A": {"Ni": [2.29, 2.37, 2.37, 2.37], "Si": [2.76, 2.76, 2.77, 2.78, 2.78, 2.78]}, "next_atom_beyond_those_A": 3.78, "Voronoi_volume_A3": 14.9, "from_the_nearest_Si_site_A": 0.03, "Bader_charge_e": -0.57}, "emptiest_Si_site_before_it_was_emptied": {"neighbours_A": {"Ni": [2.33, 2.33, 2.33, 2.33], "Si": [2.69, 2.69, 2.69, 2.69, 2.69, 2.69]}, "next_atom_beyond_those_A": 3.81, "Voronoi_volume_A3": 14.0}, "nearest_atom_to_that_site_now_A": 2.43, "S_to_that_A": 3.79, "over_the_lowest_form_eV": {"r²SCAN": 0.52}}], "main_hops": [{"hop": 1, "between_forms": ["A", "A"], "atoms_that_move_A": [["S", 2.25]], "S_at_the_top": {"neighbours_A": {"Ni": [2.17, 2.18]}, "next_atom_beyond_those_A": 2.6, "Voronoi_volume_A3": 16.7, "Bader_charge_e": -0.73}, "top_over_its_two_ends_eV": {"r²SCAN": [0.58, 0.58]}, "top_over_the_lowest_form_eV": {"r²SCAN": 0.58}}, {"hop": 2, "between_forms": ["B", "A"], "atoms_that_move_A": [["Si", 2.51]], "Si_at_the_top": {"neighbours_A": {"Ni": [2.14, 2.15]}, "next_atom_beyond_those_A": 2.72, "Voronoi_volume_A3": 17.3, "Bader_charge_e": 0.62}, "top_over_its_two_ends_eV": {"r²SCAN": [1.04, 1.56]}, "top_over_the_lowest_form_eV": {"r²SCAN": 1.56}}], "lowest_route_in_any_direction": {"hops_in_a_repeat": 10, "repeat_A": 5.38, "highest_hop": 2, "migration_barrier_eV": {"r²SCAN": 1.56, "PBEsol": 1.4, "RPBE": 1.36}}}], "at_the_boundary": [{"defect": "S in place of Si, with one Si vacancy", "searched": {"PET-MAD": {"starts": 672, "forms": 424, "paths": 671}, "r²SCAN": {"forms": 50, "paths": 30, "further_tops_looked_at": 38}}, "forms": [{"form": "A", "S": {"height_A": 0.28, "neighbours_A": {"Ni": [2.25], "Si": [2.28, 2.29, 2.3]}, "next_atom_beyond_those_A": 3.2, "Voronoi_volume_A3": 18.1, "from_the_nearest_Si_site_A": 0.19, "Bader_charge_e": -1.31}, "emptiest_Si_site_before_it_was_emptied": {"height_A": 1.82, "neighbours_A": {"Ni": [2.25, 2.34, 2.35], "Si": [2.48, 2.61, 2.64, 2.67, 2.74, 2.78]}, "next_atom_beyond_those_A": 3.3, "Voronoi_volume_A3": 14.9}, "nearest_atom_to_that_site_now_A": 2.36, "S_to_that_A": 2.36, "host_atoms_well_off_their_sites": 1, "over_the_lowest_form_eV": {"r²SCAN": 0.0}}, {"form": "B", "S": {"height_A": 0.28, "neighbours_A": {"Ni": [2.26], "Si": [2.29, 2.3, 2.3]}, "next_atom_beyond_those_A": 3.21, "Voronoi_volume_A3": 18.3, "from_the_nearest_Si_site_A": 0.2, "Bader_charge_e": -1.3}, "emptiest_Si_site_before_it_was_emptied": {"height_A": 1.82, "neighbours_A": {"Ni": [2.25, 2.34, 2.35], "Si": [2.48, 2.61, 2.64, 2.67, 2.74, 2.78]}, "next_atom_beyond_those_A": 3.3, "Voronoi_volume_A3": 14.9}, "nearest_atom_to_that_site_now_A": 2.38, "S_to_that_A": 2.38, "over_the_lowest_form_eV": {"r²SCAN": 0.06}}, {"form": "C", "S": {"height_A": 0.28, "neighbours_A": {"Ni": [2.26], "Si": [2.29, 2.29, 2.38]}, "next_atom_beyond_those_A": 3.2, "Voronoi_volume_A3": 18.9, "from_the_nearest_Si_site_A": 0.21, "Bader_charge_e": -1.25}, "emptiest_Si_site_before_it_was_emptied": {"height_A": 1.84, "neighbours_A": {"Ni": [2.33, 2.33, 2.34], "Si": [2.38, 2.61, 2.62, 2.69, 2.78]}, "next_atom_beyond_those_A": 3.02, "Voronoi_volume_A3": 15.1}, "nearest_atom_to_that_site_now_A": 2.32, "S_to_that_A": 2.32, "over_the_lowest_form_eV": {"r²SCAN": 0.07}}, {"form": "D", "S": {"height_A": 0.35, "neighbours_A": {"Ni": [2.28, 2.39, 2.46], "Si": [2.29]}, "next_atom_beyond_those_A": 2.79, "Voronoi_volume_A3": 17.4, "from_the_nearest_Si_site_A": 0.63, "Bader_charge_e": -0.83}, "emptiest_Si_site_before_it_was_emptied": {"height_A": 2.14, "neighbours_A": {"Ni": [2.26, 2.27, 2.28], "Si": [2.37, 2.61, 2.66, 2.66, 2.72, 2.73]}, "next_atom_beyond_those_A": 3.46, "Voronoi_volume_A3": 14.0}, "nearest_atom_to_that_site_now_A": 1.84, "S_to_that_A": 1.84, "host_atoms_well_off_their_sites": 1, "over_the_lowest_form_eV": {"r²SCAN": 1.05}}, {"form": "E", "S": {"height_A": 0.38, "neighbours_A": {"Ni": [2.14, 2.52], "Si": [2.21, 2.29, 2.63]}, "next_atom_beyond_those_A": 3.11, "Voronoi_volume_A3": 17.1, "from_the_nearest_Si_site_A": 1.15, "Bader_charge_e": -1.17}, "emptiest_Si_site_before_it_was_emptied": {"height_A": 1.1, "neighbours_A": {"Ni": [2.34, 2.35, 2.39, 2.42], "Si": [2.47, 2.53, 2.78, 2.92]}, "next_atom_beyond_those_A": 3.05, "Voronoi_volume_A3": 15.5}, "nearest_atom_to_that_site_now_A": 2.31, "S_to_that_A": 2.5, "over_the_lowest_form_eV": {"r²SCAN": 1.29}}, {"form": "F", "S": {"height_A": 1.32, "neighbours_A": {"Si": [2.19, 2.53], "Ni": [2.27, 2.36]}, "next_atom_beyond_those_A": 2.9, "Voronoi_volume_A3": 16.7, "from_the_nearest_Si_site_A": 0.65, "Bader_charge_e": -0.97}, "emptiest_Si_site_before_it_was_emptied": {"height_A": 0.97, "neighbours_A": {"Ni": [2.32, 2.33, 2.34], "Si": [2.41, 2.52, 2.63, 2.64, 2.76, 2.89]}, "next_atom_beyond_those_A": 3.64, "Voronoi_volume_A3": 14.8}, "nearest_atom_to_that_site_now_A": 1.73, "S_to_that_A": 2.15, "host_atoms_well_off_their_sites": 1, "over_the_lowest_form_eV": {"r²SCAN": 1.3}}, {"form": "G", "S": {"height_A": 0.79, "neighbours_A": {"Si": [2.29, 2.46], "Ni": [2.3, 2.41, 2.57]}, "next_atom_beyond_those_A": 2.9, "Voronoi_volume_A3": 16.9, "from_the_nearest_Si_site_A": 0.87, "Bader_charge_e": -0.96}, "emptiest_Si_site_before_it_was_emptied": {"height_A": 1.16, "neighbours_A": {"Ni": [2.29, 2.35, 2.35], "Si": [2.47, 2.52, 2.66, 2.71]}, "next_atom_beyond_those_A": 2.92, "Voronoi_volume_A3": 16.0}, "nearest_atom_to_that_site_now_A": 2.07, "S_to_that_A": 2.21, "host_atoms_well_off_their_sites": 1, "over_the_lowest_form_eV": {"r²SCAN": 1.36}}, {"form": "H", "S": {"height_A": 0.38, "neighbours_A": {"Ni": [2.21, 2.28], "Si": [2.27, 2.37, 2.48]}, "next_atom_beyond_those_A": 3.23, "Voronoi_volume_A3": 16.6, "from_the_nearest_Si_site_A": 1.26, "Bader_charge_e": -1.05}, "emptiest_Si_site_before_it_was_emptied": {"height_A": 1.84, "neighbours_A": {"Ni": [2.33, 2.33, 2.34], "Si": [2.38, 2.61, 2.62, 2.69, 2.78]}, "next_atom_beyond_those_A": 3.02, "Voronoi_volume_A3": 15.1}, "nearest_atom_to_that_site_now_A": 2.34, "S_to_that_A": 2.91, "over_the_lowest_form_eV": {"r²SCAN": 1.45}}, {"form": "I", "S": {"height_A": 0.58, "neighbours_A": {"Si": [2.11, 2.58], "Ni": [2.22, 2.27]}, "next_atom_beyond_those_A": 3.17, "Voronoi_volume_A3": 19.1, "from_the_nearest_Si_site_A": 1.59, "Bader_charge_e": -1.1}, "emptiest_Si_site_before_it_was_emptied": {"height_A": 1.84, "neighbours_A": {"Ni": [2.33, 2.33, 2.34], "Si": [2.38, 2.61, 2.62, 2.69, 2.78]}, "next_atom_beyond_those_A": 3.02, "Voronoi_volume_A3": 15.1}, "nearest_atom_to_that_site_now_A": 2.35, "S_to_that_A": 2.36, "host_atoms_well_off_their_sites": 1, "over_the_lowest_form_eV": {"r²SCAN": 1.54}}, {"form": "J", "S": {"height_A": 0.24, "neighbours_A": {"Ni": [2.18, 2.36], "Si": [2.24, 2.27]}, "next_atom_beyond_those_A": 2.87, "Voronoi_volume_A3": 15.5, "from_the_nearest_Si_site_A": 0.69, "Bader_charge_e": -1.11}, "emptiest_Si_site_before_it_was_emptied": {"height_A": 2.63, "neighbours_A": {"Ni": [2.38, 2.39, 2.42, 2.43], "Si": [2.63, 2.71, 2.72, 2.76, 2.83]}, "next_atom_beyond_those_A": 3.25, "Voronoi_volume_A3": 15.8}, "nearest_atom_to_that_site_now_A": 2.23, "S_to_that_A": 4.08, "over_the_lowest_form_eV": {"r²SCAN": 1.7}}], "main_hops": [{"hop": 1, "between_forms": ["one that isn't listed", "one that isn't listed"], "atoms_that_move_A": [["Si", 2.12]], "Si_at_the_top": {"height_A": 1.76, "neighbours_A": {"Ni": [2.11, 2.19], "S": [2.25]}, "next_atom_beyond_those_A": 2.77, "Voronoi_volume_A3": 17.7, "Bader_charge_e": 0.95}, "top_over_the_lowest_form_eV": {"r²SCAN": 1.64}}, {"hop": 2, "between_forms": ["I", "H"], "atoms_that_move_A": [["Si", 0.91], ["S", 0.85]], "S_at_the_top": {"height_A": 0.46, "neighbours_A": {"Si": [2.15, 2.5, 2.77], "Ni": [2.21, 2.25]}, "next_atom_beyond_those_A": 3.33, "Voronoi_volume_A3": 17.7, "Bader_charge_e": -1.07}, "top_over_its_two_ends_eV": {"r²SCAN": [0.14, 0.23]}, "top_over_the_lowest_form_eV": {"r²SCAN": 1.68}}, {"hop": 3, "between_forms": ["F", "B"], "atoms_that_move_A": [["S", 1.84], ["Si", 1.75]], "S_at_the_top": {"height_A": 1.31, "neighbours_A": {"Si": [2.19, 2.44], "Ni": [2.35, 2.41]}, "next_atom_beyond_those_A": 2.98, "Voronoi_volume_A3": 17.0, "Bader_charge_e": -1.04}, "top_over_its_two_ends_eV": {"r²SCAN": [0.41, 1.65]}, "top_over_the_lowest_form_eV": {"r²SCAN": 1.71}}, {"hop": 4, "between_forms": ["one that isn't listed", "one that isn't listed"], "atoms_that_move_A": [["Si", 2.19]], "Si_at_the_top": {"height_A": 0.98, "neighbours_A": {"S": [2.21], "Ni": [2.28], "Si": [2.46, 2.65]}, "next_atom_beyond_those_A": 2.9, "Voronoi_volume_A3": 16.9, "Bader_charge_e": 0.74}, "top_over_the_lowest_form_eV": {"r²SCAN": 1.71}}, {"hop": 5, "between_forms": ["E", "G"], "atoms_that_move_A": [["Si", 2.19], ["S", 1.74]], "S_at_the_top": {"height_A": 0.82, "neighbours_A": {"Ni": [2.15], "Si": [2.24, 2.26]}, "next_atom_beyond_those_A": 2.75, "Voronoi_volume_A3": 17.5, "Bader_charge_e": -1.12}, "top_over_its_two_ends_eV": {"r²SCAN": [0.75, 0.68]}, "top_over_the_lowest_form_eV": {"r²SCAN": 2.04}}, {"hop": 6, "between_forms": ["D", "J"], "atoms_that_move_A": [["Si", 2.2]], "Si_at_the_top": {"height_A": 1.97, "neighbours_A": {"Ni": [2.19, 2.25], "S": [2.5]}, "next_atom_beyond_those_A": 2.93, "Voronoi_volume_A3": 17.8, "Bader_charge_e": 0.67}, "top_over_its_two_ends_eV": {"r²SCAN": [1.2, 0.55]}, "top_over_the_lowest_form_eV": {"r²SCAN": 2.25}}], "lowest_route_along_[001]": {"hops_in_a_repeat": 13, "repeat_A": {"[001]": 5.39, "[1-30]": 0.0}, "highest_hop": 4, "migration_barrier_eV": {"r²SCAN": 1.71, "PBEsol": 1.56, "RPBE": 1.43}}, "lowest_route_along_[1-30]": {"hops_in_a_repeat": 27, "repeat_A": {"[001]": 0.0, "[1-30]": 8.52}, "highest_hop": 6, "migration_barrier_eV": {"r²SCAN": 2.25, "PBEsol": 1.99, "RPBE": 1.88}}}], "result": {"in the perfect crystal": {"migration_barrier_eV": {"r²SCAN": 1.56, "PBEsol": 1.4, "RPBE": 1.36}}, "along [001]": {"migration_barrier_eV": {"r²SCAN": 1.71, "PBEsol": 1.56, "RPBE": 1.43}}, "along [1-30]": {"migration_barrier_eV": {"r²SCAN": 2.25, "PBEsol": 1.99, "RPBE": 1.88}}, "easiest_direction_less_the_perfect_crystal_eV": {"r²SCAN": 0.15, "PBEsol": 0.16, "RPBE": 0.07}, "with_the_segregation_energy_counted": {"about": "That difference plus the segregation energy is the change in the activation energy of the flux that this defect carries, while it's dilute and in equilibrium with the perfect crystal. A strongly bound one soon fills its sites, and then gains less. Another defect may carry more."}, "log10_rates": {"about": "The common logarithm of (kT/h) exp(−E/kT), per second, with that migration barrier as E. The prefactor is assumed, and entropies and correlation are left out, so it may be off by a few powers of ten. It's for a defect that is already there.", "at_100_C": {"easiest direction": {"r²SCAN": -10.2, "PBEsol": -8.2, "RPBE": -6.4, "spread": 3.8}, "perfect crystal": {"r²SCAN": -8.2, "PBEsol": -6.0, "RPBE": -5.5, "spread": 2.7}}, "at_400_C": {"easiest direction": {"r²SCAN": 0.3, "PBEsol": 1.5, "RPBE": 2.4, "spread": 2.1}, "perfect crystal": {"r²SCAN": 1.5, "PBEsol": 2.7, "RPBE": 3.0, "spread": 1.5}}}}, "structures": {"of": "S in place of Si, with one Si vacancy, at the boundary, relaxed in r²SCAN", "cell_A": [[5.3861, 8.5162, 0.0], [-5.3861, 8.5162, 0.0], [0.0, 0.0, 24.5604]], "boundary_at_z_A": 12.28, "symbols": "Ni Ni Ni Ni Ni Ni Ni Ni Ni Ni Si Si Si Si Si Si Si Si Si Si Si Si Si Si Si Si Ni Ni Ni Ni Ni Ni Ni Ni Ni Ni Ni Ni Ni Ni Ni Ni Ni Ni Ni Ni Ni Ni Ni Ni Ni Ni Ni Ni Ni Ni Ni Ni Ni Ni Ni Ni Ni Ni Ni Ni Ni Ni Ni Ni Ni Ni Si Si Si Si Si Si Si Si Si Si Si Si Si Si Si Si Si Si Si Si Si Si Si Si Si Si Si Si Si Si Si Si Si Si Si Si Si Si Si Si Si Si Si Si Si Si Si Si Si Si Si Si Si Si Si Si Si Si Si Si Si Si Si Si Si Si Si Si Si Si Si Si Si Si Si Si Si Si Si Si Si Si Si Si Si Si Si Si Si Si Si Si Si Si S", "lowest_form_A": [[2.83, 5.17, 0.98], [0.07, 2.16, 1.95], [5.24, 6.17, 22.59], [2.83, 0.36, 23.68], [1.24, 7.05, 24.38], [2.83, 13.69, 0.98], [0.07, 10.68, 1.95], [5.24, 14.68, 22.59], [2.83, 8.87, 23.68], [1.24, 15.56, 24.38], [1.49, 0.48, 1.1], [3.96, 0.62, 1.16], [1.39, 1.93, 22.72], [4.0, 2.03, 22.74], [3.91, 4.52, 23.6], [1.41, 4.79, 23.68], [4.14, 7.03, 24.36], [0.13, 2.95, 24.47], [1.49, 9.0, 1.1], [3.96, 9.14, 1.16], [1.39, 10.44, 22.72], [4.0, 10.54, 22.74], [3.91, 13.04, 23.6], [1.41, 13.3, 23.68], [4.14, 15.54, 24.36], [0.13, 11.46, 24.47], [2.79, 8.31, 3.03], [0.09, 5.72, 3.65], [2.79, 3.21, 4.5], [0.12, 0.64, 5.44], [2.78, 6.56, 6.27], [0.12, 4.03, 7.0], [2.84, 1.46, 7.94], [0.07, 7.4, 8.78], [2.81, 4.83, 9.59], [0.18, 2.37, 10.3], [2.68, 8.13, 11.37], [5.02, 1.07, 12.58], [2.58, 3.36, 13.28], [5.29, 6.35, 14.1], [2.6, 0.18, 15.31], [5.29, 2.83, 15.96], [2.61, 5.32, 16.78], [5.24, 7.85, 17.63], [2.62, 1.96, 18.54], [5.3, 4.5, 19.29], [2.58, 7.08, 20.21], [5.35, 1.13, 21.05], [2.61, 3.7, 21.84], [2.79, 16.83, 3.02], [0.1, 14.24, 3.67], [2.78, 11.74, 4.51], [0.11, 9.14, 5.44], [2.78, 15.09, 6.28], [0.09, 12.56, 7.02], [2.78, 9.98, 7.92], [0.03, 15.98, 8.74], [2.84, 13.3, 9.56], [0.16, 10.88, 10.42], [2.79, 16.88, 11.48], [4.1, 10.07, 12.06], [2.6, 11.94, 13.27], [5.31, 14.78, 14.28], [2.52, 8.75, 15.21], [5.3, 11.26, 15.94], [2.6, 13.82, 16.76], [5.29, 16.42, 17.7], [2.62, 10.47, 18.53], [5.3, 13.02, 19.26], [2.57, 15.6, 20.19], [5.34, 9.64, 21.03], [2.62, 12.22, 21.83], [1.44, 6.65, 2.03], [4.1, 6.66, 2.15], [4.11, 4.0, 2.64], [1.47, 4.0, 2.64], [1.42, 1.51, 3.69], [4.15, 1.5, 3.72], [1.41, 7.41, 4.59], [4.16, 7.44, 4.64], [1.45, 4.88, 5.32], [4.13, 4.88, 5.34], [4.13, 2.33, 6.22], [1.49, 2.32, 6.22], [4.12, 8.3, 7.1], [1.44, 8.27, 7.12], [4.16, 5.71, 7.94], [1.43, 5.69, 7.94], [1.48, 3.16, 8.7], [4.18, 3.17, 8.77], [1.5, 0.5, 9.66], [4.15, 0.61, 9.8], [4.08, 6.61, 10.38], [1.41, 6.51, 10.46], [1.5, 4.01, 11.34], [3.99, 3.7, 11.47], [1.22, 1.52, 12.08], [3.85, 8.09, 13.35], [1.26, 7.96, 13.32], [3.92, 1.87, 14.36], [1.31, 1.84, 14.41], [1.28, 4.49, 14.95], [3.9, 4.51, 14.92], [3.92, 7.01, 15.86], [1.24, 7.02, 15.97], [3.97, 1.1, 16.86], [1.23, 1.06, 16.91], [3.94, 3.66, 17.62], [1.27, 3.63, 17.59], [1.27, 6.21, 18.48], [3.92, 6.19, 18.49], [1.24, 0.24, 19.34], [3.96, 0.25, 19.39], [1.26, 2.84, 20.19], [3.98, 2.82, 20.2], [3.94, 5.37, 20.97], [1.24, 5.36, 20.99], [3.97, 7.95, 21.87], [1.31, 7.91, 22.08], [1.44, 15.16, 2.04], [4.09, 15.18, 2.14], [4.1, 12.51, 2.64], [1.47, 12.52, 2.65], [1.42, 10.02, 3.7], [4.14, 10.03, 3.72], [1.42, 15.94, 4.6], [4.16, 15.95, 4.63], [1.45, 13.41, 5.37], [4.13, 13.41, 5.34], [4.12, 10.85, 6.22], [1.45, 10.86, 6.22], [4.14, 16.79, 7.13], [1.46, 16.8, 7.14], [4.14, 14.21, 7.94], [1.43, 14.26, 8.02], [1.44, 11.71, 8.72], [4.17, 11.68, 8.7], [1.44, 9.1, 9.6], [4.14, 9.16, 9.75], [3.91, 15.13, 10.46], [1.54, 12.64, 11.28], [4.04, 12.32, 11.36], [1.73, 10.21, 11.91], [5.32, 14.12, 12.19], [3.88, 16.4, 13.47], [1.43, 16.48, 13.41], [3.93, 10.41, 14.3], [1.14, 10.4, 14.28], [1.28, 13.04, 14.9], [3.93, 13.0, 14.95], [3.98, 15.52, 15.98], [1.22, 15.49, 15.92], [3.93, 9.59, 16.82], [1.23, 9.62, 16.86], [3.95, 12.15, 17.59], [1.26, 12.15, 17.61], [1.26, 14.71, 18.47], [3.92, 14.72, 18.48], [1.26, 8.77, 19.38], [3.96, 8.75, 19.36], [1.27, 11.34, 20.19], [3.98, 11.34, 20.18], [3.94, 13.88, 20.96], [1.25, 13.87, 20.99], [3.96, 16.46, 21.87], [1.31, 16.42, 22.08], [5.27, 5.53, 12.0]], "top_of_the_easiest_route_A": [[2.83, 5.17, 0.98], [0.07, 2.16, 1.95], [5.24, 6.17, 22.59], [2.83, 0.36, 23.68], [1.24, 7.05, 24.38], [2.83, 13.69, 0.98], [0.07, 10.68, 1.95], [5.24, 14.68, 22.59], [2.83, 8.87, 23.68], [1.24, 15.56, 24.38], [1.49, 0.48, 1.1], [3.96, 0.62, 1.16], [1.39, 1.93, 22.72], [4.0, 2.03, 22.74], [3.91, 4.52, 23.6], [1.41, 4.79, 23.68], [4.14, 7.03, 24.36], [0.13, 2.95, 24.47], [1.49, 9.0, 1.1], [3.96, 9.14, 1.16], [1.39, 10.44, 22.72], [4.0, 10.54, 22.74], [3.91, 13.04, 23.6], [1.41, 13.3, 23.68], [4.14, 15.54, 24.36], [0.13, 11.46, 24.47], [2.78, 8.3, 3.02], [0.09, 5.71, 3.63], [2.77, 3.21, 4.51], [0.08, 0.61, 5.46], [2.75, 6.56, 6.27], [0.08, 4.01, 6.98], [2.82, 1.42, 7.88], [0.03, 7.38, 8.73], [2.77, 4.82, 9.52], [0.07, 2.3, 10.24], [2.74, 8.11, 11.36], [5.3, 0.99, 12.78], [2.57, 3.46, 13.51], [5.33, 6.44, 14.22], [2.63, 0.23, 15.28], [5.34, 2.83, 15.98], [2.63, 5.35, 16.81], [5.3, 7.89, 17.73], [2.64, 1.97, 18.54], [5.32, 4.51, 19.29], [2.58, 7.1, 20.22], [5.35, 1.13, 21.05], [2.61, 3.7, 21.83], [2.76, 16.83, 3.02], [0.08, 14.22, 3.66], [2.78, 11.71, 4.48], [0.09, 9.13, 5.4], [2.77, 15.06, 6.24], [0.1, 12.5, 6.99], [2.75, 9.97, 7.92], [0.09, 15.89, 8.75], [2.76, 13.38, 9.55], [0.16, 10.75, 10.44], [2.61, 16.82, 11.39], [4.12, 10.06, 12.1], [2.64, 11.96, 13.28], [5.34, 14.74, 14.23], [2.6, 8.75, 15.27], [5.3, 11.26, 15.98], [2.62, 13.84, 16.75], [5.3, 16.42, 17.68], [2.63, 10.48, 18.55], [5.31, 13.02, 19.26], [2.6, 15.6, 20.2], [5.35, 9.65, 21.06], [2.62, 12.22, 21.84], [1.44, 6.64, 2.03], [4.09, 6.66, 2.14], [4.09, 3.99, 2.64], [1.47, 4.0, 2.64], [1.4, 1.5, 3.71], [4.13, 1.51, 3.71], [1.41, 7.4, 4.58], [4.14, 7.42, 4.63], [1.43, 4.87, 5.32], [4.11, 4.88, 5.36], [4.12, 2.32, 6.2], [1.45, 2.32, 6.23], [4.1, 8.25, 7.15], [1.41, 8.26, 7.1], [4.13, 5.68, 7.95], [1.41, 5.68, 7.95], [1.44, 3.15, 8.72], [4.16, 3.15, 8.77], [1.4, 0.59, 9.56], [4.1, 0.58, 9.65], [1.45, 6.49, 10.44], [3.71, 2.25, 11.83], [1.28, 1.68, 12.02], [4.34, 6.48, 11.3], [3.92, 8.06, 13.38], [1.4, 7.86, 13.4], [3.99, 1.9, 14.37], [1.29, 1.87, 14.41], [1.26, 4.5, 15.05], [4.01, 4.57, 14.98], [3.98, 7.05, 15.96], [1.26, 7.02, 15.95], [4.01, 1.12, 16.86], [1.26, 1.06, 16.91], [3.97, 3.67, 17.62], [1.29, 3.64, 17.6], [1.28, 6.22, 18.5], [3.94, 6.21, 18.51], [1.28, 0.26, 19.39], [3.98, 0.25, 19.38], [1.27, 2.84, 20.19], [3.99, 2.83, 20.2], [3.95, 5.37, 20.97], [1.25, 5.36, 20.99], [3.97, 7.95, 21.88], [1.31, 7.91, 22.09], [1.43, 15.16, 2.03], [4.08, 15.18, 2.14], [4.1, 12.5, 2.63], [1.47, 12.51, 2.64], [1.42, 10.01, 3.68], [4.14, 10.01, 3.72], [1.4, 15.93, 4.59], [4.14, 15.94, 4.6], [1.44, 13.37, 5.33], [4.12, 13.38, 5.3], [4.1, 10.83, 6.21], [1.45, 10.82, 6.19], [4.12, 16.77, 7.06], [1.44, 16.76, 7.1], [4.12, 14.19, 7.91], [1.4, 14.2, 7.91], [1.41, 11.68, 8.76], [4.12, 11.7, 8.7], [1.44, 9.01, 9.61], [4.09, 9.07, 9.71], [3.96, 15.19, 10.44], [1.31, 15.01, 10.57], [1.46, 12.63, 11.33], [4.03, 12.31, 11.33], [1.84, 10.2, 11.9], [5.32, 14.14, 12.07], [3.9, 16.37, 13.42], [1.43, 16.5, 13.37], [3.95, 10.41, 14.32], [1.28, 10.43, 14.36], [1.28, 13.09, 14.84], [3.95, 13.0, 14.95], [4.0, 15.53, 15.93], [1.26, 15.55, 15.98], [3.97, 9.59, 16.88], [1.26, 9.62, 16.88], [3.95, 12.16, 17.6], [1.3, 12.18, 17.63], [1.29, 14.72, 18.48], [3.94, 14.72, 18.48], [1.27, 8.77, 19.38], [3.97, 8.77, 19.4], [1.27, 11.35, 20.2], [3.99, 11.34, 20.2], [3.95, 13.88, 20.96], [1.26, 13.88, 21.0], [3.97, 16.46, 21.88], [1.31, 16.42, 22.08], [3.29, 4.57, 11.67]]}, "run_times": ["search for forms and paths on the learned potential PET-MAD (167 atoms): 11,504 s on 16 vCPUs (Intel Xeon).", "r²SCAN relaxations of forms, paths and saddles in the DFT code, 109 runs (95 to 167 atoms): 145 to 4,160 s each on 8 vCPUs (AMD EPYC, AMD EPYC 9755, Intel Xeon, Intel Xeon 6975P-C, Intel Xeon Platinum 8488C).", "search for forms and paths on the learned potential PET-MAD, 14 runs (95 to 167 atoms): 2 to 1,863 s each on 8 vCPUs (AMD EPYC, Intel Xeon).", "r²SCAN single point, with a search for lower electronic states, in the DFT code, 16 runs (167 atoms): 33 to 51 s each on one H100.", "PBEsol stresses of the perfect crystal, for its lattice, in the DFT code (3 atoms): 6 s on 16 vCPUs (AMD EPYC).", "PBEsol single point, with a search for lower electronic states, in the DFT code, 4 runs (167 atoms): 19 to 32 s each on one H100.", "RPBE stresses of the perfect crystal, for its lattice, in the DFT code (3 atoms): 6 s on 16 vCPUs (AMD EPYC).", "RPBE single point, with a search for lower electronic states, in the DFT code, 4 runs (167 atoms): 20 to 21 s each on one H100.", "r²SCAN single point, with a search for lower electronic states, in the DFT code (168 atoms): 42 s on one H200.", "PBEsol single point, with a search for lower electronic states, in the DFT code (168 atoms): 24 s on one H200.", "RPBE single point, with a search for lower electronic states, in the DFT code (168 atoms): 18 s on one H200.", "r²SCAN single point, with a search for lower electronic states, in the DFT code, 5 runs (95 to 96 atoms): 429 to 1,238 s each on 8 vCPUs (AMD EPYC, Intel Xeon).", "PBEsol single point, with a search for lower electronic states, in the DFT code, 3 runs (95 to 96 atoms): 212 to 351 s each on 8 vCPUs (AMD EPYC, Intel Xeon).", "RPBE single point, with a search for lower electronic states, in the DFT code, 3 runs (95 to 96 atoms): 197 to 732 s each on 8 vCPUs (AMD EPYC, Intel Xeon)."]}